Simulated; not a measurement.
{"formula": "Y3PdZn3Ge2", "space_group": "P-62m", "property": "plasma frequency and Fermi velocity", "method": {"name": "r²SCAN", "program": "The DFT code and BoltzTraP2 26.3.1", "known_error": "In our tests on 28 metals, its plasma frequencies missed the measured ones by 13% in the median and were mostly too high, most of all in the magnets Fe and FeSn, at 1.7 and 2.6 times the measured."}, "notes": ["BoltzTraP2 interpolated the bands from 126 irreducible k-points. The sums over the Fermi surface are at 300 K, without spin–orbit coupling. The plasma frequency is Drude's, unscreened. All electrons are taken to have one mean free path λ, which isn't calculated. Correlations that make electrons heavier are left out."], "values": {"plasma_frequency_eV": 2.76, "rms_fermi_velocity_1e5_m_per_s": 4.0, "resistivity_times_mean_free_path_1e-16_ohm_m2": 29.0, "lowest_plasma_frequency_eV": 2.43, "highest_plasma_frequency_eV": 3.31, "resistivity_times_mean_free_path_along_best_axis_1e-16_ohm_m2": 20.2, "resistivity_times_mean_free_path_along_worst_axis_1e-16_ohm_m2": 37.0}, "structure": {"cell": {"a": 6.946, "c": 4.215}, "sites": [["Y", "3f", 0.4143, 0, 0], ["Pd", "1a", 0, 0, 0], ["Zn", "3g", 0.7647, 0, 0.5], ["Ge", "2d", "1/3", "2/3", 0.5]], "relaxed_in": "r²SCAN", "starting_structure": "a guess, made by putting other elements into another crystal's structure, and relaxing or resizing it with learned potentials"}, "ground_state": {"method": "r²SCAN", "program": "dft", "energy_above_hull_meV_per_atom": 0, "magnetic_order": "none"}, "notes_on_the_results": {"notes": ["The plasma frequency is 2.43 eV in the ab plane and 3.31 along c, with a root mean square of 2.76. On their own k-mesh, these sums have 0.36 states per eV and atom at the Fermi level.", "The resistivity times λ is 37.0 × 10⁻¹⁶ Ω m² in the ab plane and 20.2 along c, with a harmonic mean of 29.0."]}, "run_times": {"this_property": ["r²SCAN single point with band energies (9 atoms, 360 k-points, bands at 48 k-points): 21 s on 4 vCPUs (AMD EPYC).", "r²SCAN single point with band energies, 2 runs (9 atoms, 360 k-points): 13 s (bands at 126 k-points) and 19 s (bands at 320 k-points) on 16 vCPUs (AMD EPYC).", "BoltzTraP2, band interpolation and Boltzmann transport, 2 runs (9 atoms, 5 bands): 4 s (126 irreducible k-points) and 5 s (48 irreducible k-points) on 4 vCPUs (AMD EPYC).", "Together these used 11 vCPU-minutes."]}}